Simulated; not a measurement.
{"material": "P2/c ScTaO₄(110) on Fm-3m PbSe(110)", "family": "junctions of semiconductors and insulators", "design": {"substrate": "PbSe", "film": "ScTaO4", "fit": 1}, "method": "One abrupt interface between two stoichiometric slabs in vacuum, at 0 K, with the film strained to the substrate. Indices are on the axes of each space group's standard setting. Each crystal was relaxed beforehand in r²SCAN+rVV10 in VASP. The learned potential PET-MAD ranked its faces and endings, and with D3 chose the arrangement, and but for magnetic metals and some other magnets set the film's thinning and inner displacements and each slab's far face, which DFT holds as they are. r²SCAN+rVV10 in our DFT code (PAW, 480 eV, dipole correction) relaxed up to 6 Å on each side of the interface, and the same atoms of each slab alone, for up to three pairs of endings. The values are those of the pair with the highest work of separation less the cost of its two cuts, which is the potential's less what the bare slabs gain in DFT. Band edges are those of the unstrained bulk crystals in HSE06, plus any spin–orbit shift, lined up by the atoms' potentials in each slab's middle, and followed to the interface along any field there. The spin–orbit shifts of PbSe are HSE06's own, on that build. They're how far the whole zone's edges move, against the mean potential, when the coupling is turned on. The spin–orbit shifts of ScTaO₄ are from r²SCAN in VASP.", "check_against_measurements": {"summary": "The valence offsets were compared with published measurements on 103 pairs, whatever face was measured, and the conduction offsets on 40, many of them derived from measured gaps. They were 0.91 and 0.93 eV off (root mean square). Half of the valence offsets were within 0.38 eV, but 19 missed by over 1 eV, and the worst by 3.9 eV. Sorted afterwards, those with a face that is said to be made neutral by a partly filled plane, or with a warning of a field, did no better than predicting no change, and those with a gap of over 6 eV were about 1.2 eV off. The work and the dipole are unchecked. About a fifth of the library was added after this comparison: most of its magnets, ordered alloys and semimetals, every crystal of over 24 atoms, and those with Pr, Nd or a noble gas.", "properties": {"valence offset": {"bar": "missed, with a mean error in a change of 0.92 eV, against a bar of 0.35 and 1.76 for predicting no change", "least_change_taken_as_resolved": "0.95 eV"}, "conduction offset": {"bar": "missed, with a mean error in a change of 0.70 eV, against a bar of 0.35 and 1.42 for predicting no change", "least_change_taken_as_resolved": "0.95 eV"}}}, "known_limit": "Our DFT code often warns that a k-mesh, which is shifted off Γ, lacks the crystal's symmetry. For 107 bulk crystals with that warning, the HSE06 gaps were within 0.1 eV of VASP's. Its effect on the slabs is untested.", "warnings": ["Nothing tests how far the two crystals would react in time, or whether this interface could be grown. Other faces, endings or oxygen contents can give very different values."], "caution": "Some of these results are doubtful; see the notes after them.", "substrate": {"formula": "PbSe", "space_group": "Fm-3m", "lattice_lengths_A": [6.145, 6.145, 6.145], "face": "(110)", "cells_in_the_ending": 1, "outer_planes_before_relaxing": "PbSe, PbSe at 2.2 Å", "on_the_relaxed_bare_face": "each element's outermost atom lies at a depth of 0.0 Å for Se and 0.1 Å for Pb", "hse06_gap_eV": 0.15, "r2scan_rvv10_gap_without_spin_orbit_coupling_eV": 0.57, "spin_orbit_coupling_included": true, "bare_ionisation_energy_eV": 4.66, "bare_electron_affinity_eV": 4.5}, "film": {"formula": "ScTaO4", "space_group": "P2/c", "lattice_lengths_A": [4.803, 5.675, 5.108], "face": "(110)", "cells_in_the_ending": 1, "outer_planes_before_relaxing": "ScTaO₂, O₂ at 0.8 Å, O₂ at 2.0 Å, ScTaO₂ at 2.7 Å", "on_the_relaxed_bare_face": "each element's outermost atom lies at a depth of 0.0 Å for O, 0.6 Å for Sc and 0.7 Å for Ta", "note": "The lattice lengths are the unstrained crystal's, and the bare levels the strained film's.", "hse06_gap_eV": 5.79, "r2scan_rvv10_gap_without_spin_orbit_coupling_eV": 4.66, "spin_orbit_coupling_included": true, "bare_ionisation_energy_eV": 8.1, "bare_electron_affinity_eV": 2.31}, "fit": "2 cells of ScTaO₄(110) on 3 of PbSe(110), with [1-10] along [1-1-2], in 80.1 Å² and 186 atoms; the film is strained by +4.4% and +1.0% in the plane and −2.2% along its normal", "values": {"valence_offset_eV": -3.56, "conduction_offset_eV": 2.07, "work_of_separation_J_per_m2": 0.51, "shortest_distance_across_A": 2.38, "interface_dipole_eV": -0.12, "alignment": "straddling (type I), with the lower conduction edge in PbSe and the higher valence edge in PbSe"}, "standard_errors": {}, "definitions": {"valence_offset_eV": "The film's valence edge less the substrate's.", "conduction_offset_eV": "The film's conduction edge less the substrate's.", "work_of_separation_J_per_m2": "The energy to part the interface into two relaxed slabs, with the film still strained.", "shortest_distance_across_A": "The shortest distance between an atom of the substrate and one of the film.", "interface_dipole_eV": "How far joining raises the film's levels against the substrate's, from where a common vacuum level puts them."}, "search": ["the learned potential PET-MAD, with D3's dispersion, relaxed 32 placings, and has a work of separation of 0.53 J/m² for this one", "PbSe ends, before relaxing and in one cell of its face, in PbSe, PbSe at 2.2 Å", "ScTaO₄ ends, before relaxing and in one cell of its face, in ScTaO₂, O₂ at 0.8 Å, O₂ at 2.0 Å, ScTaO₂ at 2.7 Å"], "other_endings": [], "bonding": "shortest distance across 2.38 Å (O–Pb, the film's atom first); contacts within 1.17 times their covalent radii and 0.7 Å of both atoms' shortest: O–Pb 2.5 per nm² at 2.38–2.47 Å, Sc–Se 1.2 per nm² at 2.72 Å, Ta–Se 1.2 per nm² at 2.81 Å, Sc–Pb 1.2 per nm² at 3.24 Å", "structure": {"cell_A": [[4.345, 6.145, 0.0], [-8.69, 6.145, 0.0], [0.0, 0.0, 56.0]], "symbols": "Pb Se Pb Se Pb Se Pb Se Pb Se Pb Se Pb Se Pb Se Pb Se Pb Se Pb Se Pb Se Pb Se Pb Se Pb Se Pb Se Pb Se Pb Se Pb Se Pb Se Pb Se Pb Se Pb Se Pb Se Pb Se Pb Se Pb Se Pb Se Pb Se Pb Se Pb Se Pb Se Pb Se O O Sc Ta O O O O Ta Sc O O O O Sc Ta O O O O Ta Sc O O O O Sc Ta O O O O Ta Sc O O O O Sc Ta O O O O Sc Ta O O O O Sc Ta O O O O Ta Sc O O O O Sc Ta O O O O Ta Sc O O O O Sc Ta O O O O Ta Sc O O O O Sc Ta O O O O Ta Sc O O O O Sc Ta O O O O Sc Ta O O O O Sc Ta O O O O Ta Sc O O", "substrate_atoms": 66, "positions_from_the_learned_potential_A": [[-4.34, 6.34, 7.33], [-4.35, 9.13, 7.29], [-2.18, 9.23, 9.23], [-2.17, 6.14, 9.26], [-4.34, 6.17, 11.64], [-4.34, 9.18, 11.64], [-2.17, 9.22, 13.72], [-2.17, 6.14, 13.72], [-4.35, 6.14, 15.89], [-4.35, 9.22, 15.89], [-2.17, 9.22, 18.07], [-2.17, 6.14, 18.07], [-4.35, 6.14, 20.24], [-4.35, 9.22, 20.24], [-2.17, 9.22, 22.41], [-2.17, 6.14, 22.41], [-4.37, 6.17, 24.6], [-4.32, 9.18, 24.51], [-2.21, 9.17, 26.87], [-2.16, 6.16, 26.82], [-4.94, 6.33, 29.6], [-4.59, 9.0, 29.08], [0.0, 0.2, 7.33], [-0.0, 2.99, 7.29], [2.17, 3.08, 9.23], [-6.52, 6.14, 9.26], [0.0, 0.03, 11.64], [0.0, 3.04, 11.64], [2.17, 3.07, 13.72], [-6.52, 6.14, 13.72], [0.0, 0.0, 15.89], [0.0, 3.07, 15.89], [2.17, 3.07, 18.07], [-6.52, 6.14, 18.07], [0.0, 0.0, 20.24], [0.0, 3.07, 20.24], [2.17, 3.07, 22.41], [-6.52, 6.14, 22.41], [-4.35, 12.28, 24.54], [0.02, 3.06, 24.47], [2.12, 3.02, 26.85], [-6.58, 6.09, 26.89], [-0.11, 0.24, 28.64], [-0.03, 3.03, 28.76], [0.0, 6.34, 7.33], [-0.0, 9.13, 7.29], [-2.18, 3.08, 9.23], [2.17, 6.14, 9.26], [0.0, 6.17, 11.64], [0.0, 9.18, 11.64], [-2.17, 3.07, 13.72], [2.17, 6.14, 13.72], [0.0, 6.14, 15.89], [-4.35, 3.07, 15.89], [-2.17, 3.07, 18.07], [2.17, 6.14, 18.07], [0.0, 6.14, 20.24], [-4.35, 3.07, 20.24], [-2.17, 3.07, 22.41], [2.17, 6.14, 22.41], [-0.09, 6.17, 24.58], [-0.12, 9.21, 24.59], [-2.13, 3.16, 26.79], [2.24, 6.12, 26.68], [-0.02, 6.26, 28.74], [0.08, 9.15, 28.74], [0.07, 4.97, 48.64], [-1.55, 1.87, 48.71], [1.36, 6.58, 48.08], [-0.51, 3.28, 47.99], [1.1, 2.58, 47.54], [0.2, 8.01, 47.45], [-1.47, 3.59, 46.39], [2.07, 5.69, 46.38], [-0.33, 8.46, 45.73], [-2.48, 5.31, 45.72], [-4.36, 4.17, 45.53], [-0.65, 6.28, 45.51], [1.27, 7.8, 44.77], [0.67, 3.75, 44.77], [-1.2, 2.56, 44.53], [0.96, 5.61, 44.59], [-1.47, 8.47, 43.98], [-2.11, 4.35, 43.86], [0.3, 5.98, 42.84], [-0.38, 1.88, 42.74], [-2.78, 4.78, 42.14], [-0.62, 7.8, 42.18], [-2.47, 6.64, 41.98], [-3.09, 2.61, 41.96], [-1.2, 4.1, 41.18], [2.52, 6.21, 41.16], [0.67, 5.05, 40.96], [-1.51, 1.93, 41.0], [-3.91, 4.82, 40.39], [-0.25, 6.88, 40.3], [-2.17, 2.35, 39.26], [1.5, 4.4, 39.16], [-0.91, 7.3, 38.55], [-3.09, 4.18, 38.59], [-0.59, 9.16, 38.39], [-1.22, 5.13, 38.37], [0.68, 6.62, 37.59], [0.05, 2.59, 37.57], [-1.8, 1.43, 37.38], [0.36, 4.45, 37.41], [-2.04, 7.34, 36.81], [-2.72, 3.25, 36.71], [-0.3, 4.84, 35.68], [-0.96, 0.76, 35.58], [-1.2, 6.64, 35.07], [-3.37, 3.61, 34.96], [-3.1, 5.48, 34.72], [0.65, 7.6, 34.8], [-1.78, 2.96, 34.01], [1.95, 5.08, 34.02], [0.12, 3.88, 33.8], [2.23, 6.94, 33.79], [-4.49, 3.53, 33.16], [-0.85, 5.64, 33.25], [1.62, 7.36, 32.07], [0.94, 3.51, 31.98], [-2.01, 5.87, 31.79], [-3.79, 2.71, 31.42], [-1.03, 7.07, 30.8], [-2.4, 4.21, 31.09], [-4.28, 8.04, 48.64], [-5.9, 4.94, 48.71], [-2.98, 9.65, 48.08], [-4.86, 6.36, 47.99], [-3.24, 5.66, 47.54], [-4.14, 11.08, 47.45], [-5.81, 6.66, 46.39], [-2.27, 8.77, 46.38], [-4.68, 11.53, 45.73], [-6.82, 8.38, 45.72], [-0.01, 1.1, 45.53], [-4.99, 9.35, 45.51], [-3.08, 10.87, 44.77], [-3.68, 6.82, 44.77], [-5.54, 5.63, 44.53], [-3.39, 8.68, 44.59], [2.87, 5.4, 43.98], [-6.46, 7.43, 43.86], [-4.04, 9.05, 42.84], [-4.72, 4.96, 42.74], [-7.13, 7.85, 42.14], [-4.96, 10.87, 42.18], [1.88, 3.57, 41.98], [-7.44, 5.68, 41.96], [-5.54, 7.18, 41.18], [-1.83, 9.29, 41.16], [-3.67, 8.12, 40.96], [-5.86, 5.0, 41.0], [0.43, 1.75, 40.39], [-4.59, 9.95, 40.3], [-6.51, 5.42, 39.26], [-2.85, 7.48, 39.16], [-5.25, 10.37, 38.55], [-7.44, 7.25, 38.59], [3.75, 6.09, 38.39], [-5.57, 8.2, 38.37], [-3.67, 9.7, 37.59], [-4.3, 5.66, 37.57], [-6.14, 4.5, 37.38], [-3.98, 7.52, 37.41], [2.3, 4.27, 36.81], [-7.06, 6.33, 36.71], [-4.65, 7.96, 35.67], [-5.31, 3.85, 35.53], [-5.55, 9.78, 35.03], [-7.75, 6.74, 35.0], [1.31, 2.43, 34.82], [-3.69, 10.67, 34.72], [-6.22, 6.06, 33.91], [-2.39, 8.07, 33.94], [-4.37, 7.0, 33.83], [-2.08, 9.93, 33.81], [-0.17, 0.67, 33.23], [-5.23, 8.77, 33.08], [-2.53, 10.35, 32.05], [-3.73, 6.56, 31.96], [-6.05, 9.22, 31.46], [-7.93, 5.84, 31.75], [-5.26, 10.93, 31.27], [-6.62, 7.27, 30.93]], "relaxed_positions_A": [[-4.34, 6.34, 7.33], [-4.35, 9.13, 7.29], [-2.18, 9.23, 9.23], [-2.17, 6.14, 9.26], [-4.34, 6.17, 11.64], [-4.34, 9.18, 11.64], [-2.17, 9.22, 13.72], [-2.17, 6.14, 13.72], [-4.35, 6.14, 15.89], [-4.35, 9.22, 15.89], [-2.17, 9.22, 18.07], [-2.17, 6.14, 18.07], [-4.35, 6.14, 20.24], [-4.35, 9.22, 20.24], [-2.17, 9.22, 22.41], [-2.17, 6.14, 22.41], [-4.36, 6.19, 24.56], [-4.33, 9.18, 24.53], [-2.22, 9.19, 26.83], [-2.2, 6.17, 26.85], [-4.95, 6.33, 29.49], [-4.57, 9.02, 29.08], [0.0, 0.2, 7.33], [-0.0, 2.99, 7.29], [2.17, 3.08, 9.23], [-6.52, 6.14, 9.26], [0.0, 0.03, 11.64], [0.0, 3.04, 11.64], [2.17, 3.07, 13.72], [-6.52, 6.14, 13.72], [0.0, 0.0, 15.89], [0.0, 3.07, 15.89], [2.17, 3.07, 18.07], [-6.52, 6.14, 18.07], [0.0, 0.0, 20.24], [0.0, 3.07, 20.24], [2.17, 3.07, 22.41], [-6.52, 6.14, 22.41], [-4.35, 12.31, 24.5], [0.02, 3.05, 24.49], [2.14, 3.05, 26.84], [-6.57, 6.11, 26.89], [-0.12, 0.27, 28.62], [-0.02, 3.05, 28.77], [0.0, 6.34, 7.33], [-0.0, 9.13, 7.29], [-2.18, 3.08, 9.23], [2.17, 6.14, 9.26], [0.0, 6.17, 11.64], [0.0, 9.18, 11.64], [-2.17, 3.07, 13.72], [2.17, 6.14, 13.72], [0.0, 6.14, 15.89], [-4.35, 3.07, 15.89], [-2.17, 3.07, 18.07], [2.17, 6.14, 18.07], [0.0, 6.14, 20.24], [-4.35, 3.07, 20.24], [-2.17, 3.07, 22.41], [2.17, 6.14, 22.41], [-0.09, 6.18, 24.55], [-0.11, 9.2, 24.6], [-2.12, 3.2, 26.77], [2.25, 6.14, 26.67], [-0.01, 6.28, 28.69], [0.07, 9.17, 28.72], [0.08, 4.99, 48.64], [-1.54, 1.88, 48.71], [1.37, 6.59, 48.08], [-0.5, 3.3, 47.99], [1.11, 2.6, 47.54], [0.21, 8.02, 47.45], [-1.46, 3.6, 46.39], [2.09, 5.71, 46.38], [-0.32, 8.47, 45.72], [-2.47, 5.32, 45.72], [-4.35, 4.18, 45.53], [-0.64, 6.3, 45.51], [1.28, 7.81, 44.77], [0.68, 3.77, 44.76], [-1.19, 2.57, 44.53], [0.97, 5.62, 44.59], [-1.46, 8.48, 43.98], [-2.1, 4.37, 43.86], [0.31, 5.99, 42.84], [-0.37, 1.9, 42.74], [-2.77, 4.79, 42.14], [-0.61, 7.82, 42.18], [-2.46, 6.65, 41.98], [-3.08, 2.62, 41.96], [-1.19, 4.12, 41.17], [2.53, 6.23, 41.16], [0.69, 5.06, 40.96], [-1.5, 1.94, 41.0], [-3.9, 4.84, 40.39], [-0.23, 6.89, 40.29], [-2.16, 2.37, 39.26], [1.51, 4.42, 39.15], [-0.9, 7.31, 38.55], [-3.08, 4.19, 38.59], [-0.58, 9.17, 38.39], [-1.21, 5.14, 38.37], [0.69, 6.64, 37.59], [0.06, 2.6, 37.57], [-1.79, 1.44, 37.37], [0.38, 4.46, 37.41], [-2.03, 7.36, 36.81], [-2.71, 3.27, 36.71], [-0.28, 4.85, 35.69], [-0.95, 0.77, 35.59], [-1.19, 6.65, 35.05], [-3.37, 3.62, 34.95], [-3.09, 5.48, 34.74], [0.66, 7.61, 34.8], [-1.77, 2.96, 34.02], [1.95, 5.1, 34.02], [0.13, 3.88, 33.79], [2.24, 6.95, 33.78], [-4.49, 3.54, 33.16], [-0.87, 5.63, 33.24], [1.61, 7.37, 32.08], [0.94, 3.48, 31.99], [-1.99, 5.87, 31.76], [-3.8, 2.71, 31.38], [-1.0, 7.1, 30.8], [-2.39, 4.2, 31.07], [-4.26, 8.06, 48.64], [-5.89, 4.95, 48.71], [-2.97, 9.66, 48.08], [-4.85, 6.37, 47.99], [-3.23, 5.67, 47.54], [-4.13, 11.1, 47.45], [-5.8, 6.68, 46.39], [-2.26, 8.78, 46.38], [-4.67, 11.55, 45.72], [-6.81, 8.39, 45.72], [-0.0, 1.11, 45.53], [-4.98, 9.37, 45.51], [-3.07, 10.89, 44.77], [-3.67, 6.84, 44.76], [-5.53, 5.64, 44.53], [-3.38, 8.69, 44.59], [2.89, 5.41, 43.98], [-6.45, 7.44, 43.86], [-4.03, 9.06, 42.84], [-4.71, 4.97, 42.74], [-7.11, 7.86, 42.14], [-4.95, 10.89, 42.18], [1.89, 3.58, 41.98], [-7.43, 5.69, 41.96], [-5.53, 7.19, 41.17], [-1.81, 9.3, 41.16], [-3.66, 8.14, 40.96], [-5.84, 5.02, 41.0], [0.44, 1.76, 40.39], [-4.58, 9.96, 40.29], [-6.5, 5.44, 39.26], [-2.84, 7.49, 39.15], [-5.24, 10.38, 38.55], [-7.43, 7.26, 38.59], [3.76, 6.1, 38.39], [-5.55, 8.21, 38.37], [-3.66, 9.71, 37.59], [-4.29, 5.68, 37.57], [-6.13, 4.51, 37.37], [-3.97, 7.54, 37.41], [2.32, 4.29, 36.81], [-7.05, 6.34, 36.71], [-4.64, 7.96, 35.68], [-5.3, 3.86, 35.55], [-5.55, 9.79, 35.0], [-7.74, 6.74, 34.99], [1.31, 2.43, 34.82], [-3.69, 10.67, 34.73], [-6.2, 6.06, 33.94], [-2.38, 8.09, 33.96], [-4.35, 7.01, 33.83], [-2.07, 9.95, 33.8], [-0.16, 0.67, 33.22], [-5.23, 8.76, 33.09], [-2.54, 10.37, 32.05], [-3.7, 6.55, 31.99], [-6.06, 9.2, 31.46], [-7.95, 5.85, 31.7], [-5.27, 10.91, 31.28], [-6.6, 7.26, 30.93]], "largest_force_eV_per_A": 0.038}, "notes_on_the_results": {"warnings": ["Spin–orbit coupling may close or invert PbSe's gap, so its edges may be out by a few tenths of an eV.", "The comparison with measurements had no search of the whole zone, and took every spin–orbit shift from r²SCAN, so it doesn't test how the edges of PbSe are found here."]}, "run_times": ["structure search with the learned potential PET-MAD and D3 (186 atoms): 534 s on 16 vCPUs (AMD EPYC).", "r²SCAN+rVV10 potentials and edges of a bulk crystal in our DFT code, 2 runs (2 to 12 atoms): 4 to 5 s each on 16 vCPUs (AMD EPYC).", "HSE06 band edges of a bulk crystal in our DFT code, 2 runs (2 to 12 atoms): 6 to 11 s each on 16 vCPUs (AMD EPYC).", "r²SCAN+rVV10 relaxation of a slab in our DFT code, 3 runs (66 to 186 atoms): 71 to 512 s each on 16 vCPUs (AMD EPYC).", "r²SCAN+rVV10 single point of a slab in our DFT code, 3 runs (66 to 186 atoms): 67 to 301 s each on 16 vCPUs (AMD EPYC).", "HSE06 band edges of PbSe, at listed points and over the zone, in our DFT code (2 atoms): 9 s on 16 vCPUs (Intel Xeon).", "HSE06 band edges of PbSe over the zone, without and with spin–orbit coupling, each started from r²SCAN, in our DFT code (2 atoms): 41 s on 16 vCPUs (Intel Xeon).", "HSE06 band edges of ScTaO₄, at listed points and over the zone, in our DFT code (12 atoms): 17 s on 16 vCPUs (AMD EPYC)."]}